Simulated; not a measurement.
{"series": "Adsorption of Hf(NMe2)4 on metals with adsorbed O, beyond DFT", "what_changes": "the metal, with its usual cover of O", "about": "These values are gathered from the members' own records, and the series may have further members that aren't given here. A pair of members is compared in the methods that have both. The methods disagree on it if two put it in opposite orders, each by more than any stated margin, and it's otherwise too close to tell if one is within that margin. Signs are counted likewise. A percentage is null where the mean size is within the margin. Agreement between methods doesn't show that they're right.", "quantities": [{"quantity": "adsorption energy, in eV", "methods_and_checks": ["Plane-wave PAW DFT, with one adsorbate in a periodic slab's cell. A learned potential proposed the poses, r²SCAN+rVV10 relaxed the best, and the other functionals took its lowest structure, which they relaxed again on metals and left as it was elsewhere, so another form may be lower in them. Each value is for the lowest structure found in which the adsorbate stays whole, counted from the clean slab and the free adsorbate, and is negative for binding. A member that reacted in every start, or in effect in its lowest structure, is missing. Reactions weren't searched for and no barrier was calculated, so a member with no remark on a lower product may be only metastable too. Members can also differ in their cell, as each one's coverage shows, and unlike surfaces in their slab's thickness and in how fully they're ended. The methods beyond DFT are single points on r²SCAN+rVV10's structures. The RPA takes the whole slab and PBEsol's orbitals, and rSE adds renormalised single excitations. A CCSD(T)-corrected value is RPA+rSE's on the slab, or failing that r²SCAN+rVV10's, plus CCSD(T)'s difference from it on a capped cluster."], "members": [{"member": "Mo(110), with half a layer of O in threefold hollows (2×1)", "note": "0.9 per nm²; Hf bonded to the surface's O at 2.18 Å, with 1 Hf–N bond much stretched; the search also met a lower product of a reaction, at -3.79 eV in r²SCAN+rVV10; in r²SCAN+rVV10 its class is unchecked against measurements; its own record has a doubt; in RPA its class is unchecked against measurements", "RPA": -3.15, "r²SCAN+rVV10": -3.36, "rev-vdW-DF2": -2.78, "vdW-DF2": -2.11}, {"member": "Ru(0001), with a quarter layer of O in hcp hollows (2×2)", "note": "1.0 per nm²; Hf bonded to the surface's O at 2.17 Å; in r²SCAN+rVV10 its class is unchecked against measurements; in RPA its class is unchecked against measurements", "RPA": -2.83, "r²SCAN+rVV10": -3.23, "rev-vdW-DF2": -2.67, "vdW-DF2": -1.83}], "agreement": {"margin": 0.05, "all methods": {"on_each_member's_sign": {"agree": 2, "disagree": 0}, "on_each_pair's_order": {"agree": 1, "disagree": 0}}, "r²SCAN+rVV10 against RPA": {"on_each_member's_sign": {"agree": 2, "disagree": 0}, "on_each_pair's_order": {"agree": 1, "disagree": 0}, "mean_difference": -0.305, "mean_absolute_difference_as_percent_of_the_mean_size": 10.2, "mean_absolute_difference_in_changes_between_members_as_percent_of_their_mean_size": 59.4}, "rev-vdW-DF2 against RPA": {"on_each_member's_sign": {"agree": 2, "disagree": 0}, "on_each_pair's_order": {"agree": 1, "disagree": 0}, "mean_difference": 0.265, "mean_absolute_difference_as_percent_of_the_mean_size": 8.9, "mean_absolute_difference_in_changes_between_members_as_percent_of_their_mean_size": 65.6}, "vdW-DF2 against RPA": {"on_each_member's_sign": {"agree": 2, "disagree": 0}, "on_each_pair's_order": {"agree": 1, "disagree": 0}, "mean_difference": 1.02, "mean_absolute_difference_as_percent_of_the_mean_size": 34.1, "mean_absolute_difference_in_changes_between_members_as_percent_of_their_mean_size": 12.5}}}]}